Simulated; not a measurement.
{"series": "Br at the grain boundaries of Cu (fcc)", "what_changes": "the boundary", "about": "These values are gathered from the members' own records, and the series may have further members that aren't given here. A pair of members is compared in the methods that have both. The methods disagree on it if two put it in opposite orders, each by more than any stated margin, and it's otherwise too close to tell if one is within that margin. Signs are counted likewise. A percentage is null where the mean size is within the margin. Agreement between methods doesn't show that they're right.", "quantities": [{"quantity": "segregation energy, in eV: the guest's lowest form at the boundary less its lowest in the bulk, so negative where it's bound", "methods_and_checks": ["r²SCAN relaxations, from a learned potential's search, with the other methods as single points on those structures, scaled to their own lattices. They're at 0 K, with one guest in a small periodic cell. In our tests on 14 cases in metals, twice the area moved the lowest segregation energy by 0.04 eV on average (6% of the mean size, and at most 0.20 eV), and the change in the work of separation by 0.05 eV on average (5% of the mean size, and at most 0.39 eV). Harder searches on other potentials found a form over 0.05 eV lower, in the bulk or at the boundary, in none of 40 random cases, and on the faces in 1 of 40. This sort missed its lab check, of segregation energies in metals. Differences between guests' enthalpies in one metal were off by 0.43 eV, or 139% of their measured size. The median of three of our higher-energy boundaries stood for a polycrystal. Ours is the lowest site's energy at 0 K, while a measurement is made hot, and averages over many sites."], "members": [{"member": "Σ3 (111)[1-10] symmetric tilt boundary", "r²SCAN": 0.01, "PBEsol": 0.0, "RPBE": 0.02}, {"member": "Σ5 (310)[001] symmetric tilt boundary", "r²SCAN": -1.24, "PBEsol": -1.07, "RPBE": -1.03}], "agreement": {"margin": 0.05, "all methods": {"on_each_member's_sign": {"agree": 1, "disagree": 0, "too_close_to_tell": 1}, "on_each_pair's_order": {"agree": 1, "disagree": 0}}, "PBEsol against r²SCAN": {"on_each_member's_sign": {"agree": 1, "disagree": 0, "too_close_to_tell": 1}, "on_each_pair's_order": {"agree": 1, "disagree": 0}, "mean_difference": 0.08, "mean_absolute_difference_as_percent_of_the_mean_size": 14.4, "mean_absolute_difference_in_changes_between_members_as_percent_of_their_mean_size": 14.4}, "RPBE against r²SCAN": {"on_each_member's_sign": {"agree": 1, "disagree": 0, "too_close_to_tell": 1}, "on_each_pair's_order": {"agree": 1, "disagree": 0}, "mean_difference": 0.11, "mean_absolute_difference_as_percent_of_the_mean_size": 17.6, "mean_absolute_difference_in_changes_between_members_as_percent_of_their_mean_size": 16.0}}}, {"quantity": "change in the ideal work of separation, in eV for each guest, when the boundary is parted into two free faces, with the guest in its lowest form on or just under either face", "methods_and_checks": ["r²SCAN relaxations, from a learned potential's search, with the other methods as single points on those structures, scaled to their own lattices. They're at 0 K, with one guest in a small periodic cell. In our tests on 14 cases in metals, twice the area moved the lowest segregation energy by 0.04 eV on average (6% of the mean size, and at most 0.20 eV), and the change in the work of separation by 0.05 eV on average (5% of the mean size, and at most 0.39 eV). Harder searches on other potentials found a form over 0.05 eV lower, in the bulk or at the boundary, in none of 40 random cases, and on the faces in 1 of 40. This sort passed its lab check, of the sign of a guest's effect on cohesion in metals. Most of those measurements are loose, and the size of the change is unchecked."], "members": [{"member": "Σ3 (111)[1-10] symmetric tilt boundary", "r²SCAN": -4.24, "PBEsol": -3.84, "RPBE": -3.72}, {"member": "Σ5 (310)[001] symmetric tilt boundary", "r²SCAN": -3.37, "PBEsol": -3.14, "RPBE": -3.02}], "agreement": {"margin": 0.05, "all methods": {"on_each_member's_sign": {"agree": 2, "disagree": 0}, "on_each_pair's_order": {"agree": 1, "disagree": 0}}, "PBEsol against r²SCAN": {"on_each_member's_sign": {"agree": 2, "disagree": 0}, "on_each_pair's_order": {"agree": 1, "disagree": 0}, "mean_difference": 0.315, "mean_absolute_difference_as_percent_of_the_mean_size": 8.3, "mean_absolute_difference_in_changes_between_members_as_percent_of_their_mean_size": 19.5}, "RPBE against r²SCAN": {"on_each_member's_sign": {"agree": 2, "disagree": 0}, "on_each_pair's_order": {"agree": 1, "disagree": 0}, "mean_difference": 0.435, "mean_absolute_difference_as_percent_of_the_mean_size": 11.4, "mean_absolute_difference_in_changes_between_members_as_percent_of_their_mean_size": 19.5}}}]}